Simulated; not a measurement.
{"series": "Core-level shifts of the host's atoms around a guest on a site of O next to Ti on a site of In in bixbyite In₂O₃", "what_changes": "the guest and the charge, and with them at times the shape or the kind of site", "about": "These values are gathered from the members' own records, and the series may have further members that aren't given here. A pair of members is compared in the methods that have both. The methods disagree on it if two put it in opposite orders, each by more than any stated margin, and it's otherwise too close to tell if one is within that margin. Signs are counted likewise. A percentage is null where the mean size is within the margin. Agreement between methods doesn't show that they're right.", "quantities": [{"quantity": "the O 1s shift of any O that is bonded to H, or else of the defect's own O, or else of the one whose bonds it changes most, or if our count of bonds finds none, of the one within 5.5 Å that has the largest initial-state shift, against its own site in the perfect crystal (or, if it's on none, the mean of the sites), in eV", "methods_and_checks": ["Each is a ΔSCF shift in VASP, with a whole core hole, on r²SCAN's structure in a cell of 160 sites, and is positive for a higher binding energy. A small v is a vacancy. This method missed its lab check: r²SCAN's shifts of hosts' atoms were a mean 56% off those measured for the same bonds at surfaces, at interfaces and in films, mostly too large at charged defects and too small at neutral ones, and its shifts of guests were 89% off. That of Si–H in silicon had the wrong sign, and no metal's line was checked."], "members": [{"member": "C_O–Ti_In(+1)", "note": "The O is on or near a site of its own, 1.5 Å from the nearest part of the defect, and has 1 C at 1.53 Å, 1 Ti at 2.03 Å and 2 In at 2.40 to 2.42 Å. The site of In that holds Ti is of kind 2 of 2, which has 6 O at 2.13 to 2.23 Å in the perfect crystal.", "r²SCAN": 1.52, "HSE06": 1.53, "PBEsol": 1.51}, {"member": "N_O–Ti_In(+2)", "note": "The O is on or near a site of its own, 1.5 Å from the nearest part of the defect, and has 1 N at 1.51 Å, 1 Ti at 1.99 Å and 2 In at 2.46 to 2.48 Å. The site of In that holds Ti is of kind 2 of 2, which has 6 O at 2.13 to 2.23 Å in the perfect crystal.", "r²SCAN": 2.55, "HSE06": 2.58, "PBEsol": 2.46}], "agreement": {"margin": 0.1, "all methods": {"on_each_member's_sign": {"agree": 2, "disagree": 0}, "on_each_pair's_order": {"agree": 1, "disagree": 0}}, "HSE06 against r²SCAN": {"on_each_member's_sign": {"agree": 2, "disagree": 0}, "on_each_pair's_order": {"agree": 1, "disagree": 0}, "mean_difference": 0.02, "mean_absolute_difference_as_percent_of_the_mean_size": 1.0, "mean_absolute_difference_in_changes_between_members_as_percent_of_their_mean_size": 1.9}, "PBEsol against r²SCAN": {"on_each_member's_sign": {"agree": 2, "disagree": 0}, "on_each_pair's_order": {"agree": 1, "disagree": 0}, "mean_difference": -0.05, "mean_absolute_difference_as_percent_of_the_mean_size": 2.5, "mean_absolute_difference_in_changes_between_members_as_percent_of_their_mean_size": 7.8}}}]}